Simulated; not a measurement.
{"formula": "BaPd2S3", "space_group": "P4_12_12", "property": "effective masses", "method": {"name": "r²SCAN without spin–orbit coupling or phonons, as the bare bands' conductivity masses, averaged over each edge's carriers at 300 K", "program": "The DFT code and BoltzTraP2 26.3.1"}, "notes": ["A carrier's mass is the harmonic mean over directions.", "The distance to the next band is the least at one k-point, among the states within 0.1 eV of the edge.", "Coordinates of k are in the reciprocal axes of the conventional cell."], "caution": "Some of these results are doubtful; see the notes after them.", "values": {"electron_mass_mₑ": 0.86, "electron_masses_by_direction_mₑ": {"in the ab plane": 1.3, "along c": 0.51}, "electron_density_of_states_mass_mₑ": 3.5, "effective_density_of_conduction_states_at_300_K_per_cm3": 1.7e+20, "conduction_bottom_at": "near k = (0.31, 0.31, 0)", "distance_to_the_next_conduction_band_eV": 0.0, "hole_mass_mₑ": 1.3, "hole_masses_by_direction_mₑ": {"in the ab plane": 1.1, "along c": 1.7}, "hole_density_of_states_mass_mₑ": 1.2, "effective_density_of_valence_states_at_300_K_per_cm3": 3.3e+19, "valence_top_at": "Γ", "distance_to_the_next_valence_band_eV": 0.05}, "structure": {"cell": {"a": 6.755, "c": 12.565}, "sites": [["Ba", "4a", 0.1934, 0.1934, 0], ["Pd", "8b", 0.0018, 0.2507, 0.3747], ["S", "4a", 0.749, 0.749, 0], ["S", "8b", 0.1832, 0.2522, 0.7499]], "relaxed_in": "r²SCAN", "starting_structure": "a guess, made by putting other elements into a known structure and scaling its cell"}, "ground_state": {"method": "r²SCAN", "program": "dft", "energy_above_hull_meV_per_atom": 18, "magnetic_order": "none"}, "notes_on_the_results": {"notes": ["The gap of these bands, 0.89 eV, is well under HSE06's with spin–orbit coupling, 1.79, so their edges may be other states than the real ones, or have other shapes.", "The remaining notes are on the crystal's structure and ground state.", "At its size, the gap in r²SCAN is typically 20 to 40% too narrow, by our tests, and can be under half the real one."], "on_the_method": {"known_error": "These bands' gap is far from HSE06's, which our tests don't cover, and a light band's mass can then be off by a factor of two or more."}}, "run_times": {"this_property": ["r²SCAN single point with band energies, 6 runs (24 atoms, 64 k-points): from 19 s (bands at 18 k-points) to 3.5 min (bands at 320 k-points) on 16 vCPUs, summing to 7.0 min.", "r²SCAN single point with band energies (24 atoms, 64 k-points, bands at 1 k-point): 24 s on 4 vCPUs (AMD EPYC).", "BoltzTraP2, band interpolation and Boltzmann transport (24 atoms, 10 bands, 594 irreducible k-points): 10 s on 4 vCPUs (AMD EPYC).", "Together these used 1.9 vCPU-hours."]}}